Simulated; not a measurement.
{"formula": "Sc10Ge4N3", "space_group": "I4/mmm", "property": "plasma frequency and Fermi velocity", "method": {"name": "r²SCAN", "program": "The DFT code and BoltzTraP2 26.3.1", "known_error": "In our tests on 28 metals, its plasma frequencies missed the measured ones by 13% in the median and were mostly too high, most of all in the magnets Fe and FeSn, at 1.7 and 2.6 times the measured."}, "notes": ["BoltzTraP2 interpolated the bands from 198 irreducible k-points. The sums over the Fermi surface are at 300 K, without spin–orbit coupling. The plasma frequency is Drude's, unscreened. All electrons are taken to have one mean free path λ, which isn't calculated. Correlations that make electrons heavier are left out."], "values": {"plasma_frequency_eV": 2.71, "rms_fermi_velocity_1e5_m_per_s": 2.82, "resistivity_times_mean_free_path_1e-16_ohm_m2": 20.0, "lowest_plasma_frequency_eV": 1.9, "highest_plasma_frequency_eV": 3.03, "resistivity_times_mean_free_path_along_best_axis_1e-16_ohm_m2": 16.1, "resistivity_times_mean_free_path_along_worst_axis_1e-16_ohm_m2": 39.4}, "structure": {"cell": {"a": 4.313, "c": 31.459}, "sites": [["Sc", "4c", 0, 0.5, 0], ["Sc", "4e", 0, 0, 0.0693], ["Sc", "4e", 0, 0, 0.2113], ["Sc", "8g", 0, 0.5, 0.1385], ["Ge", "4e", 0, 0, 0.2998], ["Ge", "4e", 0, 0, 0.4313], ["N", "2a", 0, 0, 0], ["N", "4e", 0, 0, 0.1392]], "relaxed_in": "r²SCAN", "starting_structure": "a guess, made by putting other elements into a known structure and scaling its cell"}, "ground_state": {"method": "r²SCAN", "program": "dft", "energy_above_hull_meV_per_atom": 90, "magnetic_order": "none"}, "notes_on_the_results": {"notes": ["The plasma frequency is 3.03 eV in the ab plane and 1.90 along c, with a root mean square of 2.71. On their own k-mesh, these sums have 0.61 states per eV and atom at the Fermi level.", "The resistivity times λ is 16.1 × 10⁻¹⁶ Ω m² in the ab plane and 39.4 along c, with a harmonic mean of 20.0."]}, "run_times": {"this_property": ["r²SCAN single point with band energies, 5 runs (17 atoms, 243 k-points): from 15 s (bands at 35 k-points) to 41 s (bands at 320 k-points) on 16 vCPUs (AMD EPYC), summing to 2.2 min.", "BoltzTraP2, band interpolation and Boltzmann transport, 3 runs (17 atoms, 11 bands): from 3 s (35 irreducible k-points) to 4 s (198 irreducible k-points) on 4 vCPUs (AMD EPYC), summing to 11 s.", "Together these used 36 vCPU-minutes."]}}